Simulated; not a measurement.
{"formula": "Zr5AgBi3", "space_group": "P6_3/mcm", "property": "orbital make-up of the electronic states", "method": {"name": "r²SCAN, with Löwdin's projections of the states", "program": "our DFT code", "known_error": "In our tests on 61 crystals, our DFT code and VASP agreed within 0.05 eV on a centre and 1 point on a share nine times in ten, but another choice of orbitals often changes a share by 10 to 60% of itself, and typically moves a centre by 0.1 eV, or by 0.3 for an early metal's d and 0.7 for a metal's p."}, "notes": ["Our DFT code projects the states on free atoms' orbitals, made orthogonal by Löwdin's method, and our own script averages over energy, so counts and shares are approximate.", "A shell's centre is the mean energy of the middle 80% of its filled states, over all its element's atoms, and its marks are the means around their 10% and 90% points. Its count includes its share of the bonds, so a formally empty shell has one too.", "Energies are from the Fermi level, and states are counted down to −12 eV, or −17 for Zr 4d, Bi 6s and Bi 6p. A shell may have gaps between its marks, so its centre is a mean and needn't be a level. Weight in a distant band can pull a mark far out, and the centre too.", "Densities of states are of both spins, and are converged to about 5%, except beside narrow peaks and in dips. Those at the Fermi level are averaged over about 0.1 eV, so beside a steep edge they take in its tail.", "The rest of the states lies in shells that aren't named, such as most elements' outer s, or in no orbital, as between the atoms. Most metals' empty p shells aren't projected on, so their neighbours' counts and shares take in part of that weight.", "These states are calculated without spin–orbit coupling, which would split Bi 6p."], "structure": {"cell": {"a": 8.87, "c": 5.96}, "sites": [["Zr", "4d", "1/3", "2/3", 0], ["Zr", "6g", 0.2755, 0, 0.25], ["Ag", "2b", 0, 0, 0], ["Bi", "6g", 0.6195, 0, 0.25]], "relaxed_in": "r²SCAN", "starting_structure": "a guess, made by putting other elements into another crystal's structure, and relaxing or resizing it with learned potentials"}, "values": {"filled_shells": {"Zr 4d": {"electrons_per_atom": 3.3, "centre_eV": -1.89, "lower_mark_eV": -5.6, "upper_mark_eV": -0.3}, "Ag 4d": {"electrons_per_atom": 9.7, "centre_eV": -5.48, "lower_mark_eV": -6.0, "upper_mark_eV": -4.3}, "Bi 6s": {"electrons_per_atom": 1.6, "centre_eV": -11.84, "lower_mark_eV": -12.4, "upper_mark_eV": -9.9}, "Bi 6p": {"electrons_per_atom": 3.5, "centre_eV": -3.61, "lower_mark_eV": -5.4, "upper_mark_eV": -2.0}}, "states_at_the_fermi_level_per_eV_per_atom": 0.46, "mean_states_per_eV_per_atom_in_ranges_from_the_fermi_level": {"−1.5 to 0 eV": 0.72, "−0.3 to 0 eV": 0.62, "0 to 0.3 eV": 0.46, "0 to 1.5 eV": 0.68}, "shares_at_the_fermi_level_percent": {"Zr 4d": 82, "Bi 6p": 6, "Ag 4d": 2, "Bi 6s": 1, "the rest": 10}, "states_at_the_fermi_level_per_eV_per_atom_of_its_element": {"Zr 4d": 0.68, "Ag 4d": 0.066, "Bi 6s": 0.011, "Bi 6p": 0.078}}, "ground_state": {"method": "r²SCAN", "program": "our DFT code", "energy_above_hull_meV_per_atom": 0, "magnetic_order": "none"}, "notes_on_the_results": {"notes": ["Within 1.5 eV of the Fermi level the density of states, per eV and atom and averaged over about 0.1 eV, is highest (1.30) at the upper end of that range. Within 1.5 eV of the Fermi level it is lowest (0.43) at the lower end of that range."]}, "run_times": {"this_property": ["Our DFT code, r²SCAN single point with density of states (18 atoms, 150 k-points, 891-point k-mesh for the density of states): 29 s on 16 vCPUs (AMD EPYC)."]}}